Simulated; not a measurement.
{"formula": "InSb2Se4Cl", "space_group": "C2/m", "property": "orbital make-up of the electronic states", "method": {"name": "r²SCAN+rVV10, with Löwdin's projections of the states", "program": "our DFT code", "known_error": "In our tests on 61 crystals, our DFT code and VASP agreed within 0.05 eV on a centre and 1 point on a share nine times in ten, but another choice of orbitals often changes a share by 10 to 60% of itself, and typically moves a centre by 0.1 eV, or by 0.3 for an early metal's d and 0.7 for a metal's p."}, "notes": ["Our DFT code projects the states on free atoms' orbitals, made orthogonal by Löwdin's method, and our own script averages over energy, so counts and shares are approximate.", "A shell's centre is the mean energy of the middle 80% of its filled states, over all its element's atoms, and its marks are the means around their 10% and 90% points. Its count includes its share of the bonds, so a formally empty shell has one too.", "Energies are from the valence-band top, and states are counted down to −17 eV. A shell may have gaps between its marks, so its centre is a mean and needn't be a level. Weight in a distant band can pull a mark far out, and the centre too.", "The shares of the highest filled and the lowest empty state are means over any states that are degenerate with them. Those within 0.3 eV can differ, since a flatter band nearby can outweigh that state.", "The rest of the states lies in shells that aren't named, such as most elements' outer s, or in no orbital, as between the atoms.", "These states are calculated without spin–orbit coupling, which would split In 5p, Sb 5p and Se 4p.", "The remaining notes are on the crystal's structure and ground state.", "The gap in r²SCAN+rVV10 is typically 20 to 30% too narrow, by our tests."], "structure": {"cell": {"a": 20.765, "b": 3.984, "c": 11.861, "beta": 117.77}, "sites": [["In", "4i", 0.1636, 0, 0.4449], ["Sb", "4i", 0.2018, 0, 0.0926], ["Sb", "4i", 0.451, 0, 0.2277], ["Se", "4i", 0.0385, 0, 0.2235], ["Se", "4i", 0.1811, 0, 0.8568], ["Se", "4i", 0.2884, 0, 0.6572], ["Se", "4i", 0.4042, 0, 0.9813], ["Cl", "4i", 0.3903, 0, 0.4684]], "relaxed_in": "r²SCAN+rVV10", "starting_structure": "a guess, made by putting other elements into another crystal's structure, and relaxing or resizing it with learned potentials"}, "values": {"filled_shells": {"In 5s": {"electrons_per_atom": 1.0, "centre_eV": -5.91, "lower_mark_eV": -12.4, "upper_mark_eV": -3.2}, "In 5p": {"electrons_per_atom": 1.5, "centre_eV": null, "lower_mark_eV": null, "upper_mark_eV": -1.5}, "Sb 5s": {"electrons_per_atom": 1.9, "centre_eV": -8.22, "lower_mark_eV": -12.4, "upper_mark_eV": -1.5}, "Sb 5p": {"electrons_per_atom": 2.5, "centre_eV": null, "lower_mark_eV": null, "upper_mark_eV": -1.4}, "Se 4p": {"electrons_per_atom": 4.4, "centre_eV": -2.38, "lower_mark_eV": -5.7, "upper_mark_eV": -0.6}, "Cl 3p": {"electrons_per_atom": 5.5, "centre_eV": -2.98, "lower_mark_eV": -4.7, "upper_mark_eV": -1.6}}, "shares_within_0.3_eV_of_the_valence_band_top_percent": {"Se 4p": 78, "Sb 5s": 12, "Sb 5p": 5, "Cl 3p": 1, "In 5p": 1, "the rest": 2}, "shares_within_0.3_eV_of_the_conduction_band_bottom_percent": {"Sb 5p": 55, "Se 4p": 20, "In 5s": 7, "Cl 3p": 2, "Sb 5s": 2, "In 5p": 1, "the rest": 14}, "shares_of_the_highest_filled_state_percent": {"Se 4p": 77, "Sb 5s": 15, "Sb 5p": 3, "Cl 3p": 1, "In 5p": 1, "the rest": 3}, "shares_of_the_lowest_empty_state_percent": {"Sb 5p": 56, "Se 4p": 17, "In 5s": 9, "Cl 3p": 2, "Sb 5s": 2, "the rest": 14}}, "ground_state": {"method": "r²SCAN+rVV10", "program": "our DFT code", "energy_above_hull_meV_per_atom": 0, "magnetic_order": "none"}, "notes_on_the_results": {"notes": ["Part of In 5p lies far down, among the s bands, which pull its lower mark down to −14.4 eV, and can pull its centre too, which comes out at −6.25 eV, so neither is given as a value.", "Part of Sb 5p lies far down, among the s bands, which pull its lower mark down to −10.6 eV, and can pull its centre too, which comes out at −3.77 eV, so neither is given as a value."]}, "run_times": {"this_property": ["Our DFT code, r²SCAN+rVV10 single point with density of states (16 atoms, 7×7×7 k-mesh, 15×15×15 k-mesh for the density of states): 7.2 min on 16 vCPUs (Intel Xeon)."]}}